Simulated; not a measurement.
{"property": "nucleation of a metal on a surface: a small cluster, flat against heaped", "metal": "Au", "atoms": 3, "substrate": "Ti(0001)", "series": ["Au clusters on Ti(0001), by the number of atoms", "Clusters of 3 atoms on Ti(0001), by the metal", "Clusters of 3 Au atoms, by the substrate"], "slab": "The slab was cut from the bulk crystal, and its lowest 32 atoms are held. Its cell has 64 atoms.", "method": "Plane-wave PAW DFT, with a dipole correction, a 3×3 k-mesh and 0.15 eV of Gaussian smearing, from which the energies are extrapolated to none. PBEsol (cutoff 420 eV) chose the structures. r²SCAN+rVV10 (450 eV) and RPBE (420 eV) relaxed those again wherever they give a value, with no wider search. Each of these has its own lattice constant, with r²SCAN+rVV10's c/a. In the DFT code each final energy had a search for lower electronic states with collinear spins, which doesn't try every magnetic order. There is no spin–orbit, zero-point or thermal term, and no vibrations were calculated. The free atom is in each method's lowest state, which needn't be the real atom's.", "search": "The learned potentials PET-MAD-S v1.6.0 and PET-OMat-S v1.0.0 (with D3) relaxed 200 random, grown and altered starts, and any that split or came within 4.3 Å of its periodic image was dropped. PBEsol at 420 eV on a 2×2 k-mesh shifted off Γ began to relax 9 of their low structures, and went on with 5, of which 2 had the full settings. A potential also chose some of the relaxations' steps, but every structure here ends on DFT's own forces (at most 0.06 eV/Å, or 0.08 in the other relaxed methods).", "definitions": "A cluster is heaped if an atom sits on top of others, or stands over 1.2 Å above one and clearly further from the slab, so an upright one counts. Any other is called flat, and can be tilted, puckered or even three-dimensional. Either may be a saddle. One under which a bond of the slab has parted counts apart, as reacted. Reactions, alloying and defects weren't searched for. But for their difference, the energies are of the lower of flat and heaped, and a positive binding is a gain.", "known_errors": "This method missed our own marks against measurements. In r²SCAN+rVV10, dimers' binding on metals had a median error of 47% (0.09 eV; always guessing the measured median gives 34%), too strong in 6 of 14, with the right sign in 10 of 11 changes over 0.1 eV. Lone atoms' binding, nearly all on metals, had a median error of 26% (0.53 eV; always guessing the measured median gives 15%), too strong in 21 of 26, with the right sign in 48 of 62 changes over 0.1 eV. Whether the flat cluster of six is the lower gave the observed wetting in 50 of 59 pairs, and wrongly said 'wets' in 9 and 'does not wet' in 0, while guessing that metals alone are wetted gets 50. No nitride, silica or passivated face was among these. A search of twice the effort from another seed, on 25 random pairs of this sort, ended over 0.1 eV lower for 8 of 129 structures and as much higher for 1 (by at most 1.2 eV, or 11% of that one's binding against free atoms). It found 6 forms that the first hadn't, and missed 3. With a denser mesh (and a metal one layer thicker) or a wider sheet, the binding per atom of 12 clusters of four against free atoms moved by at most 0.09 eV (2%). Heaped less flat moved by at most 0.11 eV (10% of its mean size), but for one case whose new search missed the lowest heap, by 2.0 eV.", "doubts": ["Some of these results are doubtful; see the notes after them."], "energies_eV": {"binding per atom, against lone adatoms": {"PBEsol": -0.01, "r²SCAN+rVV10": 0.09, "RPBE": -0.02}, "binding of the last atom, against a lone adatom": {"PBEsol": 0.01, "r²SCAN+rVV10": 0.15, "RPBE": -0.02}, "energy per atom over the bulk metal": {"PBEsol": -0.95, "r²SCAN+rVV10": -0.7, "RPBE": -1.17}, "binding per atom, against free atoms": {"PBEsol": 4.68, "r²SCAN+rVV10": 4.52, "RPBE": 3.62}}, "agreement_on_the_sign": {"binding per atom, against lone adatoms": "too close to tell, as a value is within 0.04 eV of zero"}, "forms_not_found": {"heaped": "Of the heaped structures that PBEsol followed, 1 became flat."}, "structures_in_PBEsol": {"surface_cell_ang": [[11.6, 0.0], [5.8, 10.05]], "flat": {"shape": "a line", "raised_atoms": 0, "distances_between_neighbours_ang": [2.93, 2.93], "each_atom's_nearest_in_the_slab_ang": ["Ti 2.59, Ti 2.62, Ti 2.63", "Ti 2.64, Ti 2.64, Ti 2.66", "Ti 2.59, Ti 2.62, Ti 2.63"], "heights_over_the_clean_slab's_highest_atom_but_H_ang": [1.94, 2.02, 1.94], "largest_move_of_a_slab_atom_but_H_ang": 0.19, "atoms'_Hirshfeld_moments_muB": [0.0, 0.0, 0.0], "moment_of_the_cell_muB": 12.8, "work_function_eV": 4.33, "binding_within_the_cluster_lifted_off_and_frozen_eV": 3.14, "binding_of_that_frozen_cluster_to_the_slab_eV": 10.9, "distance_to_its_periodic_image_ang": 5.8, "atoms_from_its_middle_ang": ["Au -1.51 -2.51 -0.03", "Au 0.10 -0.06 0.06", "Au 1.41 2.56 -0.03"], "nearest_slab_atoms_ang": ["Ti -0.04 3.42 -1.99", "Ti -2.98 -1.68 -1.99", "Ti 1.51 0.83 -1.99", "Ti 0.04 -1.73 -1.99", "Ti -1.40 -4.28 -1.97", "Ti 3.01 3.36 -1.97", "Ti -1.47 0.85 -1.89"]}}, "lone_adatom": {"binding_against_the_free_atom_eV": {"PBEsol": 4.69, "r²SCAN+rVV10": 4.43, "RPBE": 3.64}, "in_PBEsol": {"each_atom's_nearest_in_the_slab_ang": ["Ti 2.60, Ti 2.60, Ti 2.60"], "heights_over_the_clean_slab's_highest_atom_but_H_ang": [1.9], "largest_move_of_a_slab_atom_but_H_ang": 0.09, "atoms'_Hirshfeld_moments_muB": [0.0], "moment_of_the_cell_muB": 14.5, "work_function_eV": 4.42}}, "free_atom's_unpaired_electrons": {"PBEsol": 1.0, "r²SCAN+rVV10": 1.0, "RPBE": 1.0}, "bulk_metal_cohesive_energy_eV": {"PBEsol": 3.73, "r²SCAN+rVV10": 3.82, "RPBE": 2.46}, "clean_slab_in_PBEsol": {"work_function_eV": 4.47}, "other_runs": "Those of the lone adatom, the clean slab and the other references are in this pair's record of two atoms, and each smaller cluster's in its own.", "notes_on_the_results": {"doubts": ["The program questioned the state or energy of the lone adatom in PBEsol (unconfirmed_state), the flat cluster of 2 in PBEsol (unconfirmed_state), the flat cluster in PBEsol (unconfirmed_state) and the clean slab in PBEsol (unconfirmed_state).", "The clean slab is magnetic in PBEsol, r²SCAN+rVV10 and RPBE, which may be an artefact, and the energies there include whatever of that magnetism the metal quenches."]}, "run_times": ["search for a cluster's structures on the learned potential PET-MAD-S v1.6.0 (67 atoms): 253 s on 8 vCPUs (AMD EPYC).", "search for a cluster's structures on the learned potential PET-OMat-S v1.0.0 (67 atoms): 211 s on 8 vCPUs (Intel Xeon).", "PBEsol points of a first look at a cluster (first steps chosen on PET-MAD-S v1.6.0, corrected to them), in the DFT code, 4 runs (67 atoms): 171 to 1,286 s each on 8 vCPUs (AMD EPYC, Intel Xeon).", "PBEsol points of a first look at a cluster (first steps chosen on PET-OMat-S v1.0.0, corrected to them), in the DFT code, 5 runs (67 atoms): 153 to 377 s each on 8 vCPUs (AMD EPYC, AMD EPYC 9755, Intel Xeon).", "PBEsol points that relax a cluster (first steps chosen on PET-OMat-S v1.0.0, corrected to them), in the DFT code (67 atoms): 1,693 s on 8 vCPUs (AMD EPYC 9755).", "PBEsol points that relax a cluster, with the search for lower states (first steps chosen on PET-MAD-S v1.6.0, corrected to them), in the DFT code (67 atoms): 1,164 s on 16 vCPUs (AMD EPYC).", "PBEsol points that relax a cluster, with the search for lower states (first steps chosen on PET-OMat-S v1.0.0, corrected to them), in the DFT code (67 atoms): 1,375 s on 16 vCPUs (AMD EPYC).", "r²SCAN+rVV10 points that relax a cluster, with the search for lower states (first steps chosen on PET-MAD-S v1.6.0, corrected to them), in the DFT code (67 atoms): 682 s on 16 vCPUs (AMD EPYC).", "RPBE points that relax a cluster, with the search for lower states (first steps chosen on PET-MAD-S v1.6.0, corrected to them), in the DFT code (67 atoms): 499 s on 16 vCPUs (AMD EPYC).", "PBEsol single points of a cluster lifted off its slab, with the search for lower states, in the DFT code (3 atoms): 16 s on 8 vCPUs (AMD EPYC 9755)."]}